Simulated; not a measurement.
{"formula": "Bi2CrO6", "space_group": "Aea2", "property": "effective masses", "method": {"name": "r²SCAN without spin–orbit coupling or phonons, as the bare bands' conductivity masses, averaged over each edge's carriers at 300 K", "program": "The DFT code and BoltzTraP2 26.3.1", "known_error": "We have no test on bands as narrow as its holes', whose masses depend strongly on the functional, and whose real carriers often hop as small polarons, while in our tests the electrons' masses of 12 semiconductors were 8% off HSE06's."}, "notes": ["A carrier's mass is the harmonic mean over directions.", "The distance to the next band is the least at one k-point, among the states within 0.1 eV of the edge.", "Spin–orbit coupling on its heavy atoms can change the masses markedly.", "Coordinates of k are in the reciprocal axes of the conventional cell.", "The remaining notes are on the crystal's structure and ground state.", "The gap in r²SCAN is typically 20 to 30% too narrow, by our tests."], "structure": {"cell": {"a": 5.766, "b": 15.079, "c": 5.73}, "sites": [["Bi", "8b", 0.0161, 0.1693, 0], ["Cr", "4a", 0, 0, 0.5092], ["O", "8b", 0.1426, 0.0769, 0.6622], ["O", "8b", 0.1708, 0.4399, 0.8475], ["O", "8b", 0.2296, 0.248, 0.2776]], "relaxed_in": "r²SCAN", "starting_structure": "a guess, made by putting other elements into another crystal's structure, and relaxing or resizing it with learned potentials"}, "values": {"electron_mass_mₑ": 1.3, "electron_masses_by_direction_mₑ": {"along c": 1.0, "along b": 1.2, "along a": 1.7}, "electron_density_of_states_mass_mₑ": 2.1, "effective_density_of_conduction_states_at_300_K_per_cm3": 7.5e+19, "conduction_bottom_at": "near k = (0, 0, 0.55)", "distance_to_the_next_conduction_band_eV": 0.0, "hole_mass_mₑ": 3.9, "hole_masses_by_direction_mₑ": {"along c": 3.0, "along b": 3.5, "along a": 6.3}, "hole_density_of_states_mass_mₑ": 4.4, "effective_density_of_valence_states_at_300_K_per_cm3": 2.3e+20, "valence_top_at": "Γ", "distance_to_the_next_valence_band_eV": 0.05}, "ground_state": {"method": "r²SCAN", "program": "dft", "energy_above_hull_meV_per_atom": 24, "magnetic_order": "none"}, "run_times": {"this_property": ["r²SCAN single point with band energies, 3 runs (18 atoms, 36 k-points): from 14 s (bands at 1 k-point) to 30 s (bands at 42 k-points) on 4 vCPUs (AMD EPYC), summing to 73 s.", "r²SCAN single point with band energies, 4 runs (18 atoms, 36 k-points): from 31 s (bands at 262 k-points) to 40 s (bands at 320 k-points) on 16 vCPUs (AMD EPYC), summing to 2.2 min.", "BoltzTraP2, band interpolation and Boltzmann transport (18 atoms, 8 bands, 561 irreducible k-points): 15 s on 4 vCPUs (Intel Xeon).", "Together these used 42 vCPU-minutes."]}}